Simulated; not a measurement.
{"formula": "Zr2Ta3W", "space_group": "R-3m", "property": "Bader charges", "method": {"name": "r²SCAN, with Bader's analysis of the density", "program": "our DFT code", "known_error": "In our tests on over 100 crystals, our DFT code's and VASP's mean charges of an element differed by 0.01 e in the median, and by about 0.3 e at most, in perchlorates, where our DFT code's match a calculation with all the electrons."}, "notes": ["A Bader charge is not an oxidation state: in a salt it's usually smaller, and in an alloy it also counts how the atoms share the space.", "Our own script averages the atoms' charges, and gives any maximum of the density on a bond between two like atoms of a non-metal or metalloid to those atoms.", "Electrons between the atoms, as in an electride, count as an atom's unless the density has a maximum there.", "The values leave out spin–orbit coupling."], "structure": {"cell": {"a": 5.636, "c": 12.931}, "sites": [["Zr", "6c", 0, 0, 0.3743], ["Ta", "9d", 0.5, 0, 0.5], ["W", "3a", 0, 0, 0]], "relaxed_in": "r²SCAN", "starting_structure": "a guess, made by putting other elements into another crystal's structure, and relaxing or resizing it with learned potentials"}, "values": {"mean_charges_e": {"Zr": 1.3, "Ta": -0.37, "W": -1.49}, "mean_basin_volumes_Å3": {"Zr": 16.0, "Ta": 20.8, "W": 24.2}}, "ground_state": {"method": "r²SCAN", "program": "our DFT code", "energy_above_hull_meV_per_atom": 46, "magnetic_order": "none"}, "run_times": {"this_property": ["Our DFT code, r²SCAN single point with Bader charges (6 atoms, 9×9×9 k-mesh): 29 s on 4 vCPUs (AMD EPYC)."]}}